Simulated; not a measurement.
{"formula": "YPtAl4Ge2", "space_group": "R-3m", "property": "plasma frequency and Fermi velocity", "method": {"name": "r²SCAN", "program": "The DFT code and BoltzTraP2 26.3.1", "known_error": "In our tests on 28 metals, its plasma frequencies missed the measured ones by 13% in the median and were mostly too high, most of all in the magnets Fe and FeSn, at 1.7 and 2.6 times the measured."}, "notes": ["BoltzTraP2 interpolated the bands from 169 irreducible k-points. The sums over the Fermi surface are at 300 K, without spin–orbit coupling. The plasma frequency is Drude's, unscreened. All electrons are taken to have one mean free path λ, which isn't calculated. Correlations that make electrons heavier are left out."], "values": {"plasma_frequency_eV": 3.7, "rms_fermi_velocity_1e5_m_per_s": 7.38, "resistivity_times_mean_free_path_1e-16_ohm_m2": 28.9, "lowest_plasma_frequency_eV": 2.59, "highest_plasma_frequency_eV": 4.15, "resistivity_times_mean_free_path_along_best_axis_1e-16_ohm_m2": 22.3, "resistivity_times_mean_free_path_along_worst_axis_1e-16_ohm_m2": 71.9}, "structure": {"cell": {"a": 4.154, "c": 31.251}, "sites": [["Y", "3a", 0, 0, 0], ["Pt", "3b", 0, 0, 0.5], ["Al", "6c", 0, 0, 0.1914], ["Al", "6c", 0, 0, 0.4195], ["Ge", "6c", 0, 0, 0.2777]], "relaxed_in": "r²SCAN", "starting_structure": "a guess, made by putting other elements into another crystal's structure, and relaxing or resizing it with learned potentials"}, "ground_state": {"method": "r²SCAN", "program": "dft", "energy_above_hull_meV_per_atom": 0, "magnetic_order": "none"}, "notes_on_the_results": {"notes": ["The plasma frequency is 4.15 eV in the ab plane and 2.59 along c, with a root mean square of 3.70. On their own k-mesh, these sums have 0.19 states per eV and atom at the Fermi level.", "The resistivity times λ is 22.3 × 10⁻¹⁶ Ω m² in the ab plane and 71.9 along c, with a harmonic mean of 28.9."]}, "run_times": {"this_property": ["r²SCAN single point with band energies (8 atoms, 392 k-points, bands at 66 k-points): 17 s on 4 vCPUs (AMD EPYC).", "r²SCAN single point with band energies, 2 runs (8 atoms, 392 k-points): 10 s (bands at 169 k-points) and 12 s (bands at 320 k-points) on 16 vCPUs (AMD EPYC).", "BoltzTraP2, band interpolation and Boltzmann transport, 2 runs (8 atoms, 5 bands): 9 s (66 irreducible k-points) and 12 s (169 irreducible k-points) on 4 vCPUs (AMD EPYC).", "Together these used 8.4 vCPU-minutes."]}}